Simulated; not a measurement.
{"property": "local vibrational modes of a defect", "host": "Hf₀.₅Zr₀.₅O₂ in hafnia's polar orthorhombic form, with Hf and Zr in alternate (001) planes", "formula": "HfZrO4", "defect": "Si on a site of Hf paired with Ta on a site of Hf", "symbol": "Si_Hf–Ta_Hf", "charge": "-1", "space_group_of_the_host": "Pc", "series": ["Local modes of Si on a site of Hf paired with another defect, in Hf₀.₅Zr₀.₅O₂ in hafnia's polar orthorhombic form, with Hf and Zr in alternate (001) planes", "Local modes of Si_Hf–Ta_Hf in Hf₀.₅Zr₀.₅O₂ in hafnia's polar orthorhombic form, with Hf and Zr in alternate (001) planes, by charge", "Local modes of Si_Hf–Ta_Hf(-1) across hosts"], "method": "Every value is calculated by DFT, and not measured, in the plane-wave PAW program VASP 6.6.1, and is in the meta-GGA r²SCAN unless it's under another method's name. The cell has 96 sites, on the lattice of r²SCAN in our DFT code, with one mean-value k-point, a cutoff of 500 eV and the PAW files Hf_sv_GW, O_GW_new, Si, Ta_sv_GW and Zr_sv_GW. Its charge has a uniform background, and its forces no correction for that. Each run began with a rough one in PBEsol, from neutral atoms, whose mismatch in charge can set off a BRMIX warning there. The form and spin that it starts from were the lowest at this charge in HSE06, in a search of many sites, shapes and spins in our DFT code, on an earlier build, in which this charge is stable for some Fermi levels. That leaves out states whose carrier spreads into the host's bands. Such a search misses a lower form in about 4% of cases. r²SCAN relaxed that start, and moved the light atom (Si#1) by ±0.02 Å along three axes. The other force constants began as the perfect supercell's in r²SCAN, with guessed springs for new bonds. Those that a local mode needs were then calculated, by further moves along it, until at least 95% of it lay along calculated moves. That analysis is by our own code. To compare methods, the screened hybrid HSE06 and the GGAs PBEsol and RPBE were each set to relax the defect in that cell, and to move one light atom there along its stiffest axis. All keep that one lattice. Each method's own would change its values. There is no dispersion term, spin–orbit coupling, temperature or zero-point expansion of the lattice.", "lab_check": "For modes of heavier atoms, r²SCAN passed a check against 45 measured lines in semiconductors, with none in an oxide. It found no mode for one. Its harmonic values of the rest were 2.0% off on average and 9% at worst, and its changes between defects in one host were 8% off, with the right sign in 269 of the 270 that were over 3%. HSE06 was about 2% off, and PBEsol and RPBE 3 to 4% too low. Over both H and heavier atoms, 45 isotope shifts were 4.6% off. Most of the measured lines were read in abstracts, reviews and tables, and no mode in a gap of the host's bands was among them.", "known_error": "In 95 defects in oxides, nitrides and other crystals with wide gaps, a cell of about twice this size changed local modes by 0.5% on average and 2.6% at most, but for one that relaxed otherwise. A 2×2×2 k-mesh changed those of about 120 defects by 0.2% on average and 3% at most. Harder PAW files at 950 eV changed 115 defects' modes by 0.5% on average and 7% at most. Moving every atom changed three defects' by at most 0.2%. A mode near a band's edge can count as local in one cell and not in another, and one can be missed if it's weakly localised, above all in a gap, or if it lies mostly on a displaced neighbour. Under 1,000 cm⁻¹ HSE06's values, which come from its forces, are now and then rough. ", "definitions": "A local mode here lies outside the perfect crystal's phonon bands (over 1% above their top, or in a gap and 2.5% clear of them), and has at least 30% of its kinetic energy on the light atoms and their neighbours. The defect's other atoms may have modes of their own, which are given apart, and only where they were calculated and lie over 2% above the bands. The point group is that of the atoms within about 3 Å of the defect, to 0.05 Å. Modes that it makes degenerate are given as one, at their mean, since the cell's shape and its k-points can split them, and can lower the point group too. Wavenumbers are harmonic unless they're called anharmonic, and are for each element's commonest isotope. Whether a mode shows in infrared absorption or Raman scattering isn't calculated. A light atom's force constants and own wavenumbers are with every other atom held, along its three principal axes, and aren't lines of a spectrum. Its quartiles are those of the wavenumbers among which its kinetic energy along that axis is shared once all atoms move. Inside the host's bands these are rough, since they rest mostly on the perfect crystal's force constants, and are no sharp lines. A small v is a vacancy.", "structure_in_r²SCAN": {"shape": "One Si lies 0.51 Å from a 7-fold site of Hf, with 3 O at 1.73 to 1.80 Å. One Ta lies on a 7-fold site of Hf, with 7 O at 1.93 to 2.18 Å. Those two atoms are 3.76 Å apart.", "point_group": "C1", "atoms_Å": {"Si#1": "0.000 0.000 0.000", "O#2": "-0.939 1.347 -0.540", "O#3": "1.573 0.557 -0.622", "O#4": "0.356 0.520 1.681", "O#5": "1.276 -2.268 -1.353", "Ta#6": "2.479 -2.824 0.053"}, "largest_force_left_eV/Å": 0.006}, "electrons_in_r²SCAN": {"net_spin_μB": 0, "least_gap_within_one_spin_at_the_k_point_eV": 1.2, "energies_of_other_net_spins_above_it_unrelaxed_eV": {"2 μB": 1.14}}, "top_of_the_host's_phonon_bands_in_r²SCAN": "784 cm⁻¹, from the force constants of a perfect cell of 144 sites. Those lack the long-range field of the longest longitudinal optical waves, which may lie higher, or in a gap. Without that field a gap among the optical bands can also close, and a mode in it then isn't listed.", "local_modes": "In r²SCAN none was found about Si#1, whose motion is shared among the host's own modes, or only weakly localised.", "light_atoms_in_r²SCAN": [{"atom": "Si#1", "neighbours_Å": {"O#2": 1.729, "O#3": 1.781, "O#4": 1.795}, "principal_axes": [{"axis": "-0.67 0.72 -0.20", "force_constant_eV/Å²": 20.8, "own_wavenumber_cm⁻¹": 450, "quartiles_cm⁻¹": [320, 380, 520]}, {"axis": "0.56 0.66 0.50", "force_constant_eV/Å²": 16.3, "own_wavenumber_cm⁻¹": 398, "quartiles_cm⁻¹": [300, 380, 430]}, {"axis": "-0.49 -0.23 0.84", "force_constant_eV/Å²": 14.2, "own_wavenumber_cm⁻¹": 372, "quartiles_cm⁻¹": [250, 340, 430]}]}], "own_wavenumber_of_Si#1_along_its_stiffest_axis": {"by_method_cm⁻¹": {"r²SCAN": 450, "HSE06": 442, "PBEsol": 411, "RPBE": 417}, "methods'_range_as_%_of_their_mean": 9.1}, "bonds_by_method_Å": {"mean from Si#1 to O#2, O#3 and O#4": {"r²SCAN": 1.768, "HSE06": 1.779, "PBEsol": 1.793, "RPBE": 1.796}}, "host_crystal": {"primitive_cell_Å": ["0.0000 5.0511 0.0000", "-0.0077 0.0000 5.0781", "5.2654 0.0000 -0.0080"], "supercell_matrices": {"96 sites": [[0, 0, 2], [1, 2, 0], [-2, 0, 1]]}}, "run_times": ["r²SCAN relaxation, force constants and local modes, in VASP, in the small cell (96 atoms): 4,497 s on 16 vCPUs (Intel Xeon).", "HSE06 relaxation and displacements, in VASP, in the small cell (96 atoms): 8,208 s on 32 vCPUs (AMD EPYC).", "PBEsol relaxation and displacements, in VASP, in the small cell (96 atoms): 1,491 s on 16 vCPUs (Intel Xeon).", "RPBE relaxation and displacements, in VASP, in the small cell (96 atoms): 1,290 s on 16 vCPUs (Intel Xeon).", "r²SCAN single point at another spin, in VASP, in the small cell (96 atoms): 510 s on 16 vCPUs (Intel Xeon)."]}